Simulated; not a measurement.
{"formula": "Rb2Zn2Si8O19", "space_group": "C2", "property": "effective masses", "method": {"name": "r²SCAN without spin–orbit coupling or phonons, as the bare bands' conductivity masses, averaged over each edge's carriers at 300 K", "program": "The DFT code and BoltzTraP2 26.3.1", "known_error": "We have no test on bands as narrow as its holes', whose masses depend strongly on the functional, and whose real carriers often hop as small polarons, while in our tests the electrons' masses of 12 semiconductors were 8% off HSE06's."}, "notes": ["A carrier's mass is the harmonic mean over directions.", "The distance to the next band is the least at one k-point, among the states within 0.1 eV of the edge.", "Values are capped at 50 mₑ. A heavier mass is only rough, and the interpolation's noise can make it far too light.", "Coordinates of k are in the reciprocal axes of the conventional cell.", "The remaining notes are on the crystal's structure and ground state.", "The gap in r²SCAN is typically 20 to 30% too narrow, by our tests."], "structure": {"cell": {"a": 13.892, "b": 5.143, "c": 12.504, "beta": 107.36}, "sites": [["Rb", "4c", 0.129, 0, 0.1509], ["Zn", "4c", 0.2008, 0.0213, 0.911], ["Si", "4c", 0.0003, 0.6659, 0.3329], ["Si", "4c", 0.0736, 0.5178, 0.9239], ["Si", "4c", 0.1275, 0.1746, 0.43], ["Si", "4c", 0.2008, 0.9201, 0.6572], ["O", "2a", 0, 0.6019, 0], ["O", "4c", 0.0142, 0.6359, 0.7996], ["O", "4c", 0.0432, 0.3994, 0.3967], ["O", "4c", 0.0803, 0.9001, 0.3753], ["O", "4c", 0.0856, 0.2101, 0.9231], ["O", "4c", 0.1036, 0.7323, 0.6424], ["O", "4c", 0.1691, 0.1512, 0.5643], ["O", "4c", 0.1811, 0.6697, 0.9686], ["O", "4c", 0.2166, 0.2371, 0.3761], ["O", "4c", 0.246, 0.0247, 0.7815]], "relaxed_in": "r²SCAN", "starting_structure": "a guess, made by putting other elements into another crystal's structure, and relaxing or resizing it with learned potentials"}, "values": {"electron_mass_mₑ": 0.53, "electron_masses_by_direction_mₑ": {"at 3° from a": 0.5, "along b": 0.51, "at 3° from the normal to the ab plane": 0.6}, "electron_density_of_states_mass_mₑ": 0.53, "effective_density_of_conduction_states_at_300_K_per_cm3": 9.6e+18, "conduction_bottom_at": "Γ", "distance_to_the_next_conduction_band_eV": 1.34, "hole_mass_mₑ": 10, "hole_masses_by_direction_mₑ": {"along b": 3.8, "along a": 33, "normal to the ab plane": "over 50"}, "hole_density_of_states_mass_mₑ": 13, "effective_density_of_valence_states_at_300_K_per_cm3": 1.2e+21, "valence_top_at": "near k = (0.89, 0.37, −0.47)", "distance_to_the_next_valence_band_eV": 0.0}, "ground_state": {"method": "r²SCAN", "program": "dft", "energy_above_hull_meV_per_atom": 1, "magnetic_order": "none"}, "notes_on_the_results": {"notes": ["Holes, whose edge lies at a point near k = (0.89, 0.37, −0.47): 3.77 mₑ along b, 33.1 along a and 370 normal to the ab plane, with a harmonic mean of 10.1. Their density-of-states mass, with all bands and valleys, is 13.0 mₑ. At the edge's own wavevector, the next band lies 0.12 eV lower. Among the states within 0.1 eV of the edge, that vertical distance falls to zero."]}, "run_times": {"this_property": ["r²SCAN single point with band energies, 5 runs (31 atoms, 30 k-points): from 26 s (bands at 39 k-points) to 3.5 min (bands at 260 k-points) on 16 vCPUs, summing to 6.9 min.", "r²SCAN single point with band energies (31 atoms, 30 k-points, bands at 1 k-point): 28 s on 4 vCPUs (Intel Xeon).", "BoltzTraP2, band interpolation and Boltzmann transport (31 atoms, 6 bands, 504 irreducible k-points): 4 s on 4 vCPUs (AMD EPYC).", "Together these used 1.9 vCPU-hours."]}}